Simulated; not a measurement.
{"property": "nucleation of a metal on a surface: a small cluster, flat against heaped", "metal": "Al", "atoms": 2, "substrate": "monolayer 1T-PtSe₂", "series": ["Al clusters on monolayer 1T-PtSe₂, by the number of atoms", "Clusters of 2 atoms on monolayer 1T-PtSe₂, by the metal", "Clusters of 2 Al atoms, by the substrate"], "slab": "It's one free-standing layer. Its cell has 48 atoms.", "method": "Plane-wave PAW DFT, with a dipole correction, a 2×2 k-mesh and 0.03 eV of Gaussian smearing, from which the energies are extrapolated to none. r²SCAN+rVV10 (cutoff 570 eV) chose the structures. PBEsol (420 eV) and rev-vdW-DF2 (420 eV) relaxed those again wherever they give a value, with no wider search. Each of these has its own lattice constant. HSE06+D3(BJ) (420 eV) gives single points on r²SCAN+rVV10's structures. In the DFT code each final energy had a search for lower electronic states with collinear spins, which doesn't try every magnetic order. There is no spin–orbit, zero-point or thermal term, and no vibrations were calculated. The free atom is in each method's lowest state, which needn't be the real atom's.", "search": "The learned potentials PET-MAD-S v1.6.0 and PET-OMat-S v1.0.0 (with D3) and a third one relaxed 366 random, grown and altered starts, and any that split or came within 4.3 Å of its periodic image was dropped. r²SCAN+rVV10 at 450 eV on a 1×1 k-mesh shifted off Γ began to relax 8 of their low structures, and went on with 4, of which 3 had the full settings. A potential also chose some of the relaxations' steps, but every structure here ends on DFT's own forces (at most 0.06 eV/Å, or 0.08 in the other relaxed methods).", "definitions": "A cluster is heaped if an atom sits on top of others, or stands over 1.2 Å above one and clearly further from the slab, so an upright one counts. Any other is called flat, and can be tilted, puckered or even three-dimensional. Either may be a saddle. One under which a bond of the slab has parted counts apart, as reacted. Reactions, alloying and defects weren't searched for. But for their difference, the energies are of the lower of flat and heaped, and a positive binding is a gain.", "known_errors": "This method missed our own marks against measurements. In r²SCAN+rVV10, dimers' binding on metals had a median error of 47% (0.09 eV; always guessing the measured median gives 34%), too strong in 6 of 14, with the right sign in 10 of 11 changes over 0.1 eV. Lone atoms' binding, nearly all on metals, had a median error of 26% (0.53 eV; always guessing the measured median gives 15%), too strong in 21 of 26, with the right sign in 48 of 62 changes over 0.1 eV. Whether the flat cluster of six is the lower gave the observed wetting in 50 of 59 pairs, and wrongly said 'wets' in 9 and 'does not wet' in 0, while guessing that metals alone are wetted gets 50. No nitride, silica or passivated face was among these. A search of twice the effort from another seed, on 25 random pairs of this sort, ended over 0.1 eV lower for 8 of 129 structures and as much higher for 1 (by at most 1.2 eV, or 11% of that one's binding against free atoms). It found 6 forms that the first hadn't, and missed 3. With a denser mesh (and a metal one layer thicker) or a wider sheet, the binding per atom of 12 clusters of four against free atoms moved by at most 0.09 eV (2%). Heaped less flat moved by at most 0.11 eV (10% of its mean size), but for one case whose new search missed the lowest heap, by 2.0 eV.", "doubts": ["Some of these results are doubtful; see the notes after them."], "energies_eV": {"binding per atom, against lone adatoms": {"r²SCAN+rVV10": 0.09, "PBEsol": 0.09, "rev-vdW-DF2": 0.03, "HSE06+D3(BJ)": 0.19}, "binding of the last atom, against a lone adatom": {"r²SCAN+rVV10": 0.18, "PBEsol": 0.17, "rev-vdW-DF2": 0.07, "HSE06+D3(BJ)": 0.38}, "energy per atom over the bulk metal": {"r²SCAN+rVV10": 1.63, "PBEsol": 1.47, "rev-vdW-DF2": 1.28}, "binding per atom, against free atoms": {"r²SCAN+rVV10": 2.11, "PBEsol": 2.34, "rev-vdW-DF2": 2.07, "HSE06+D3(BJ)": 2.14}}, "agreement_on_the_sign": {"binding per atom, against lone adatoms": "too close to tell, as a value is within 0.04 eV of zero"}, "forms_not_found": {"heaped": "Of the heaped structures that r²SCAN+rVV10 followed, 1 became flat."}, "reacted_over_the_lowest_intact_in_r²SCAN+rVV10_eV": -0.53, "structures_in_r²SCAN+rVV10": {"surface_cell_ang": [[14.74, 0.0], [7.37, 12.76]], "flat": {"shape": "a line", "raised_atoms": 0, "distances_between_neighbours_ang": [2.86], "each_atom's_nearest_in_the_slab_ang": ["Se 2.60, Se 2.62", "Se 2.58, Se 2.62"], "heights_over_the_clean_slab's_highest_atom_but_H_ang": [1.81, 1.78], "largest_move_of_a_slab_atom_but_H_ang": 0.09, "bader_charge_e": 1.57, "atoms'_Hirshfeld_moments_muB": [0.0, 0.0], "moment_of_the_cell_muB": 0.0, "highest_filled_and_lowest_empty_level_on_the_mesh_from_the_vacuum_eV": [-4.56, -4.39], "binding_within_the_cluster_lifted_off_and_frozen_eV": 1.61, "binding_of_that_frozen_cluster_to_the_slab_eV": 2.61, "distance_to_its_periodic_image_ang": 11.9, "atoms_from_its_middle_ang": ["Al -0.71 1.24 0.02", "Al 0.71 -1.24 -0.02"], "nearest_slab_atoms_ang": ["Se 2.52 -0.63 -1.75", "Se 0.69 2.54 -1.75", "Se -1.21 -0.66 -1.71", "Pt 0.67 -1.75 -3.09", "Se 0.67 -3.87 -1.72", "Pt -1.20 1.50 -3.09", "Se -3.04 2.56 -1.73"]}, "reacted": {"shape": "a line", "distances_between_neighbours_ang": [2.82], "each_atom's_nearest_in_the_slab_ang": ["Se 2.60, Se 2.71, Pt 2.96", "Se 2.32, Pt 2.40, Se 2.60"], "heights_over_the_clean_slab's_highest_atom_but_H_ang": [1.76, 0.42], "slab_bonds_parted": {"Pt–Se": 1}, "largest_move_of_a_slab_atom_but_H_ang": 1.14, "bader_charge_e": 2.45, "atoms'_Hirshfeld_moments_muB": [0.0, 0.0], "moment_of_the_cell_muB": 0.0, "highest_filled_and_lowest_empty_level_on_the_mesh_from_the_vacuum_eV": [-5.0, -4.41], "distance_to_its_periodic_image_ang": 12.6, "atoms_from_its_middle_ang": ["Al -1.01 0.71 0.67", "Al 1.01 -0.71 -0.67"], "nearest_slab_atoms_ang": ["Se 3.31 -0.84 -0.41", "Pt 0.44 -2.32 -2.36", "Se 0.64 2.03 -0.84", "Se -1.49 -1.34 -1.04", "Pt 2.60 0.98 -2.15", "Se 0.69 -0.12 -3.49", "Pt -1.28 0.94 -2.27", "Se -3.16 2.02 -1.01"]}}, "states_in_HSE06+D3(BJ)": {"flat": {"moment_of_the_cell_muB": 0.0, "highest_filled_and_lowest_empty_level_on_the_mesh_from_the_vacuum_eV": [-4.52, -4.16]}, "clean slab": {"band_edges_from_the_vacuum_on_a_3x3_mesh_through_Gamma_eV": [-6.08, -4.12]}}, "lone_adatom": {"binding_against_the_free_atom_eV": {"r²SCAN+rVV10": 2.02, "PBEsol": 2.25, "rev-vdW-DF2": 2.04, "HSE06+D3(BJ)": 1.95}, "in_r²SCAN+rVV10": {"each_atom's_nearest_in_the_slab_ang": ["Se 2.66, Se 2.67, Se 2.67, Pt 2.92"], "heights_over_the_clean_slab's_highest_atom_but_H_ang": [1.64], "largest_move_of_a_slab_atom_but_H_ang": 0.09, "bader_charge_e": 0.99, "atoms'_Hirshfeld_moments_muB": [0.0], "moment_of_the_cell_muB": 0.0, "work_function_eV": 4.43}}, "free_atom's_unpaired_electrons": {"r²SCAN+rVV10": 1.0, "PBEsol": 1.0, "rev-vdW-DF2": 1.0, "HSE06+D3(BJ)": 1.0}, "bulk_metal_cohesive_energy_eV": {"r²SCAN+rVV10": 3.74, "PBEsol": 3.81, "rev-vdW-DF2": 3.35}, "clean_slab_in_r²SCAN+rVV10": {"band_edges_from_the_vacuum_on_a_3x3_mesh_through_Gamma_eV": [-5.95, -4.36]}, "notes_on_the_results": {"doubts": ["With 2 Al a reacted structure lies lower in r²SCAN+rVV10, so the intact ones that the energies use are only metastable."]}, "run_times": ["relaxations with a learned potential, and not DFT, 6 runs (49 to 50 atoms): 1 to 18 s each on one shared H100.", "search for a cluster's structures on the learned potential PET-MAD-S v1.6.0, 2 runs (49 to 50 atoms): 85 to 282 s each on 8 vCPUs (AMD EPYC).", "search for a cluster's structures on the learned potential PET-OMat-S v1.0.0, 2 runs (49 to 50 atoms): 74 to 216 s each on 8 vCPUs (AMD EPYC).", "r²SCAN+rVV10 points of a first look at a cluster, in the DFT code, 7 runs (49 to 50 atoms): 170 to 351 s each on 8 vCPUs (AMD EPYC, AMD EPYC 9755, Intel Xeon).", "r²SCAN+rVV10 points of a first look at a cluster (first steps chosen on PET-MAD-S v1.6.0, corrected to them), in the DFT code, 4 runs (49 to 50 atoms): 191 to 1,143 s each on 8 vCPUs (AMD EPYC, AMD EPYC 9755, Intel Xeon).", "r²SCAN+rVV10 points of a first look at a cluster (first steps chosen on PET-OMat-S v1.0.0, corrected to them), in the DFT code, 3 runs (49 to 50 atoms): 194 to 413 s each on 8 vCPUs (AMD EPYC, Intel Xeon).", "r²SCAN+rVV10 points that relax a cluster (first steps chosen on PET-OMat-S v1.0.0, corrected to them), in the DFT code, 2 runs (49 to 50 atoms): 204 to 468 s each on 8 vCPUs (AMD EPYC, AMD EPYC 9755).", "r²SCAN+rVV10 points that relax a cluster, in the DFT code, 4 runs (49 to 50 atoms): 186 to 380 s each on 8 vCPUs (AMD EPYC 9755, Intel Xeon).", "r²SCAN+rVV10 points that relax a cluster (first steps chosen on PET-MAD-S v1.6.0, corrected to them), in the DFT code, 2 runs (49 to 50 atoms): 59 to 88 s each on 8 vCPUs (AMD EPYC, AMD EPYC 9755).", "r²SCAN+rVV10 points that relax a cluster, with the search for lower states (first steps chosen on PET-OMat-S v1.0.0, corrected to them), in the DFT code (50 atoms): 1,537 s on 16 vCPUs (Intel Xeon).", "r²SCAN+rVV10 points that relax a cluster, with the search for lower states (first steps chosen on PET-MAD-S v1.6.0, corrected to them), in the DFT code, 2 runs (49 to 50 atoms): 1,172 to 4,628 s each on 16 vCPUs (AMD EPYC, Intel Xeon 6975P-C).", "r²SCAN+rVV10 points that relax a cluster, with the search for lower states, in the DFT code, 2 runs (50 atoms): 765 to 906 s each on 16 vCPUs (AMD EPYC 9755, Intel Xeon).", "PBEsol points that relax a cluster, with the search for lower states (first steps chosen on PET-OMat-S v1.0.0, corrected to them), in the DFT code (50 atoms): 318 s on 16 vCPUs (Intel Xeon).", "rev-vdW-DF2 points that relax a cluster, with the search for lower states (first steps chosen on PET-OMat-S v1.0.0, corrected to them), in the DFT code (50 atoms): 274 s on 16 vCPUs (AMD EPYC).", "HSE06+D3(BJ) single point of a cluster on its slab, with the search for lower states, in the DFT code, 2 runs (49 to 50 atoms): 48 to 67 s each on one H100.", "r²SCAN+rVV10 single points of a cluster lifted off its slab, with the search for lower states, in the DFT code (2 atoms): 120 s on 8 vCPUs (AMD EPYC).", "r²SCAN+rVV10 scan of a sheet's lattice constant in the DFT code (3 atoms): 21 s on 8 vCPUs (AMD EPYC).", "r²SCAN+rVV10 relaxation of a clean slab (48 atoms): 205 s on 16 vCPUs (AMD EPYC).", "test of whether clusters break a slab's bonds, on the learned potential PET-MAD-S v1.6.0 (52 atoms): 51 s on 4 vCPUs (Intel Xeon).", "test of whether clusters break a slab's bonds, on the learned potential PET-OMat-S v1.0.0 (52 atoms): 61 s on 4 vCPUs (Intel Xeon).", "drawing of a cluster's random starts, 14 runs (49 to 54 atoms): 2 to 5 s each on 4 vCPUs (AMD EPYC, Intel Xeon).", "PBEsol scan of a sheet's lattice constant in the DFT code (3 atoms): 13 s on 8 vCPUs (AMD EPYC).", "PBEsol relaxation of a clean slab, 2 runs (48 atoms): 14 to 170 s each on 16 vCPUs (AMD EPYC, Intel Xeon).", "PBEsol points that relax a cluster, with the search for lower states (first steps chosen on PET-MAD-S v1.6.0, corrected to them), in the DFT code (49 atoms): 502 s on 16 vCPUs (AMD EPYC 9755).", "rev-vdW-DF2 scan of a sheet's lattice constant in the DFT code (3 atoms): 20 s on 8 vCPUs (AMD EPYC).", "rev-vdW-DF2 relaxation of a clean slab, 2 runs (48 atoms): 17 to 191 s each on 16 vCPUs (AMD EPYC, Intel Xeon).", "rev-vdW-DF2 points that relax a cluster, with the search for lower states (first steps chosen on PET-MAD-S v1.6.0, corrected to them), in the DFT code (49 atoms): 334 s on 16 vCPUs (Intel Xeon).", "r²SCAN+rVV10 single point of a clean slab, with the search for lower states, in the DFT code (48 atoms): 186 s on 16 vCPUs (AMD EPYC).", "r²SCAN+rVV10 states of a free atom in the DFT code (1 atoms): 332 s on 8 vCPUs (AMD EPYC).", "r²SCAN+rVV10 relaxation of a bulk metal in the DFT code (1 atoms): 8 s on 8 vCPUs (AMD EPYC).", "r²SCAN+rVV10 single point of a clean slab, for its band edges, in the DFT code (48 atoms): 9 s on one H200.", "PBEsol single point of a clean slab, with the search for lower states, in the DFT code (48 atoms): 60 s on 16 vCPUs (AMD EPYC).", "PBEsol states of a free atom in the DFT code (1 atoms): 65 s on 8 vCPUs (AMD EPYC).", "PBEsol relaxation of a bulk metal in the DFT code (1 atoms): 5 s on 8 vCPUs (AMD EPYC).", "rev-vdW-DF2 single point of a clean slab, with the search for lower states, in the DFT code (48 atoms): 66 s on 16 vCPUs (AMD EPYC).", "rev-vdW-DF2 states of a free atom in the DFT code (1 atoms): 147 s on 8 vCPUs (AMD EPYC).", "rev-vdW-DF2 relaxation of a bulk metal in the DFT code (1 atoms): 6 s on 8 vCPUs (AMD EPYC).", "HSE06+D3(BJ) single point of a clean slab, with the search for lower states, in the DFT code (48 atoms): 43 s on one H200.", "HSE06+D3(BJ) states of a free atom in the DFT code (1 atoms): 56 s on 8 vCPUs (AMD EPYC).", "HSE06+D3(BJ) single point of a clean slab, for its band edges, in the DFT code (48 atoms): 16 s on one H200."]}